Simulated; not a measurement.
{"property": "local vibrational modes of a defect", "host": "hafnon, HfSiO₄", "formula": "HfSiO4", "defect": "B on a site of Si paired with Si on a site of Hf", "symbol": "B_Si–Si_Hf", "charge": "-2", "space_group_of_the_host": "I4_1/amd", "series": ["Local modes of B on a site of Si paired with another defect, in hafnon, HfSiO₄", "Local modes of B_Si–Si_Hf in hafnon, HfSiO₄, by charge", "Local modes of B_Si–Si_Hf(-2) across hosts"], "method": "Every value is calculated by DFT, and not measured, in the plane-wave PAW program VASP 6.6.1, and is in the meta-GGA r²SCAN unless it's under another method's name. The cell has 96 sites, on the lattice of r²SCAN in our DFT code, with one mean-value k-point, a cutoff of 500 eV and the PAW files B_GW, Hf_sv_GW, O_GW_new and Si. Its charge has a uniform background, and its forces no correction for that. Each run began with a rough one in PBEsol, from neutral atoms, whose mismatch in charge can set off a BRMIX warning there. The form and spin that it starts from were the lowest at this charge in HSE06, in a search of many sites, shapes and spins in our DFT code, on an earlier build, in which this charge is stable for some Fermi levels. That leaves out states whose carrier spreads into the host's bands. Such a search misses a lower form in about 4% of cases. r²SCAN relaxed that start, and moved the light atom (B#1) by ±0.02 Å along three axes. The other force constants began as the perfect supercell's in r²SCAN, with guessed springs for new bonds. Those that a local mode needs were then calculated, by further moves along it, until at least 95% of it lay along calculated moves. That analysis is by our own code. To compare methods, the screened hybrid HSE06 and the GGAs PBEsol and RPBE were each set to relax the defect in that cell, and to move it there along the highest of those modes, up to three (only the highest of a degenerate set), allowing for a small change in their shape. All keep that one lattice. Each method's own would change its values. There is no dispersion term, spin–orbit coupling, temperature or zero-point expansion of the lattice.", "lab_check": "For modes of heavier atoms, r²SCAN passed a check against 45 measured lines in semiconductors, with none in an oxide. It found no mode for one. Its harmonic values of the rest were 2.0% off on average and 9% at worst, and its changes between defects in one host were 8% off, with the right sign in 269 of the 270 that were over 3%. HSE06 was about 2% off, and PBEsol and RPBE 3 to 4% too low. Over both H and heavier atoms, 45 isotope shifts were 4.6% off. Most of the measured lines were read in abstracts, reviews and tables, and no mode in a gap of the host's bands was among them.", "known_error": "In 95 defects in oxides, nitrides and other crystals with wide gaps, a cell of about twice this size changed local modes by 0.5% on average and 2.6% at most, but for one that relaxed otherwise. A 2×2×2 k-mesh changed those of about 120 defects by 0.2% on average and 3% at most. Harder PAW files at 950 eV changed 115 defects' modes by 0.5% on average and 7% at most. Moving every atom changed three defects' by at most 0.2%. A mode near a band's edge can count as local in one cell and not in another, and one can be missed if it's weakly localised, above all in a gap, or if it lies mostly on a displaced neighbour. Under 1,000 cm⁻¹ HSE06's values, which come from its forces, are now and then rough. ", "definitions": "A local mode here lies outside the perfect crystal's phonon bands (over 1% above their top, or in a gap and 2.5% clear of them), and has at least 30% of its kinetic energy on the light atoms and their neighbours. The defect's other atoms may have modes of their own, which are given apart, and only where they were calculated and lie over 2% above the bands. The point group is that of the atoms within about 3 Å of the defect, to 0.05 Å. Modes that it makes degenerate are given as one, at their mean, since the cell's shape and its k-points can split them, and can lower the point group too. Wavenumbers are harmonic unless they're called anharmonic, and are for each element's commonest isotope. Whether a mode shows in infrared absorption or Raman scattering isn't calculated. A light atom's force constants and own wavenumbers are with every other atom held, along its three principal axes, and aren't lines of a spectrum. Its quartiles are those of the wavenumbers among which its kinetic energy along that axis is shared once all atoms move. Inside the host's bands these are rough, since they rest mostly on the perfect crystal's force constants, and are no sharp lines. A small v is a vacancy.", "structure_in_r²SCAN": {"shape": "One B lies on a 4-fold site of Si, with 4 O at 1.45 to 1.55 Å. One Si lies 0.74 Å from an 8-fold site of Hf, with 3 O at 1.75 to 1.78 Å. Those two atoms are 2.41 Å apart.", "point_group": "Cs", "atoms_Å": {"B#1": "0.000 0.000 0.000", "O#2": "0.000 -1.151 0.889", "O#3": "0.000 1.139 0.912", "O#4": "1.121 0.036 -1.073", "O#5": "-1.122 0.036 -1.073", "Si#6": "-0.001 0.182 -2.406"}, "largest_force_left_eV/Å": 0.007}, "electrons_in_r²SCAN": {"net_spin_μB": 1, "moments_in_the_atoms'_spheres_μB": {"Si#6": 0.4}, "least_gap_within_one_spin_at_the_k_point_eV": 2.45, "energies_of_other_net_spins_above_it_unrelaxed_eV": {"3 μB": 5.75}}, "top_of_the_host's_phonon_bands_in_r²SCAN": "1117 cm⁻¹, from the force constants of a perfect cell of 180 sites. Those lack the long-range field of the longest longitudinal optical waves, which may lie higher, or in a gap. Without that field a gap among the optical bands can also close, and a mode in it then isn't listed.", "local_modes": [{"r²SCAN_wavenumber_cm⁻¹": 814, "degeneracy": 1, "lies": "in the gap between the host's phonon bands, from 681 to 877 cm⁻¹", "shares_of_its_kinetic_energy": {"B#1": 0.36, "O#2": 0.25, "O#3": 0.22, "O#4": 0.05, "O#5": 0.05}, "moves_for_a_longest_of_1": {"B#1": "0.00 0.06 1.00", "O#2": "0.00 -0.69 0.10", "O#3": "0.00 0.64 0.08", "O#4": "-0.01 0.01 -0.31", "O#5": "0.01 0.01 -0.31"}, "changes_of_bonds_with_those_moves": {"B#1–O#3": -0.12, "B#1–O#4": 0.9, "B#1–O#5": 0.89}, "direction_of_B#1's_move": "3° from the c axis", "isotopes_in_r²SCAN": [{"change": "¹⁰B in place of ¹¹B at B#1", "wavenumber_cm⁻¹": 827, "shift_cm⁻¹": 13.3}], "by_method_cm⁻¹": {"r²SCAN": 814, "HSE06": 828, "PBEsol": 813, "RPBE": 826}, "methods'_range_as_%_of_their_mean": 1.8}, {"r²SCAN_wavenumber_cm⁻¹": 807, "degeneracy": 1, "lies": "in the gap between the host's phonon bands, from 681 to 877 cm⁻¹", "motion": "It's mostly a motion of other atoms, with under a tenth of its kinetic energy on B#1.", "shares_of_its_kinetic_energy": {"O#5": 0.41, "O#4": 0.41, "B#1": 0.05, "Si#6": 0.04}, "moves_for_a_longest_of_1": {"B#1": "0.00 0.01 0.41", "O#2": "0.00 0.15 -0.05", "O#3": "0.00 -0.15 -0.03", "O#4": "0.99 -0.04 0.12", "O#5": "-0.99 -0.04 0.12", "Si#6": "0.00 0.04 -0.24"}, "changes_of_bonds_with_those_moves": {"B#1–O#2": -0.4, "B#1–O#3": -0.39, "B#1–O#4": 0.92, "B#1–O#5": 0.91}, "isotopes_in_r²SCAN": [{"change": "¹⁰B in place of ¹¹B at B#1", "wavenumber_cm⁻¹": 807, "shift_cm⁻¹": 0.6}], "by_method_cm⁻¹": {"r²SCAN": 807, "HSE06": 818, "PBEsol": 775, "RPBE": 787}, "methods'_range_as_%_of_their_mean": 5.4}, {"r²SCAN_wavenumber_cm⁻¹": 779, "degeneracy": 1, "lies": "in the gap between the host's phonon bands, from 681 to 877 cm⁻¹", "shares_of_its_kinetic_energy": {"B#1": 0.44, "O#5": 0.13, "O#4": 0.13, "Si#6": 0.08, "O#2": 0.03, "O#3": 0.03}, "moves_for_a_longest_of_1": {"B#1": "1.00 0.00 0.00", "O#2": "-0.23 0.00 0.00", "O#3": "-0.22 0.00 0.00", "O#4": "-0.35 0.02 -0.28", "O#5": "-0.35 -0.03 0.29", "Si#6": "0.27 0.00 0.00"}, "changes_of_bonds_with_those_moves": {"B#1–O#4": -0.78, "B#1–O#5": 0.78}, "direction_of_B#1's_move": "90° from the c axis", "isotopes_in_r²SCAN": [{"change": "¹⁰B in place of ¹¹B at B#1", "wavenumber_cm⁻¹": 797, "shift_cm⁻¹": 17.2}], "by_method_cm⁻¹": {"r²SCAN": 779, "HSE06": 801, "PBEsol": 767, "RPBE": 771}, "methods'_range_as_%_of_their_mean": 4.3}], "light_atoms_in_r²SCAN": [{"atom": "B#1", "neighbours_Å": {"O#2": 1.455, "O#3": 1.459, "O#4": 1.552, "O#5": 1.553}, "principal_axes": [{"axis": "0.00 -0.34 0.94", "force_constant_eV/Å²": 29.6, "own_wavenumber_cm⁻¹": 856, "quartiles_cm⁻¹": [810, 870, 960]}, {"axis": "0.00 0.94 0.34", "force_constant_eV/Å²": 27.4, "own_wavenumber_cm⁻¹": 823, "quartiles_cm⁻¹": [640, 890, 930]}, {"axis": "1.00 0.00 0.00", "force_constant_eV/Å²": 16.6, "own_wavenumber_cm⁻¹": 640, "quartiles_cm⁻¹": [500, 550, 780]}]}], "bonds_by_method_Å": {"mean from B#1 to O#2 and O#3": {"r²SCAN": 1.457, "HSE06": 1.456, "PBEsol": 1.469, "RPBE": 1.468}}, "host_crystal": {"primitive_cell_Å": ["3.2906 3.2906 2.9854", "-3.2906 -3.2906 2.9854", "3.2906 -3.2906 -2.9854"], "supercell_matrices": {"96 sites": [[-2, 0, 0], [0, 0, -2], [-2, -2, -2]]}}, "run_times": ["r²SCAN relaxation, force constants and local modes, in VASP, in the small cell (96 atoms): 13,274 s on 16 vCPUs (Intel Xeon).", "HSE06 relaxation and displacements, in VASP, in the small cell (96 atoms): 9,426 s on 32 vCPUs (AMD EPYC).", "PBEsol relaxation and displacements, in VASP, in the small cell (96 atoms): 1,532 s on 16 vCPUs (Intel Xeon).", "RPBE relaxation and displacements, in VASP, in the small cell (96 atoms): 2,236 s on 16 vCPUs (Intel Xeon).", "r²SCAN single point at another spin, in VASP, in the small cell, begun again by direct minimisation as density mixing had failed (96 atoms): 2,433 s on 16 vCPUs (AMD EPYC)."]}